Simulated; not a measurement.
{"material": "Pmc2₁ AlGaN₂(010) [wurtzite (10-10)] on Fddd Ag₂SeO₄(001)", "family": "junctions of semiconductors and insulators", "design": {"substrate": "Ag2SeO4", "film": "AlGaN2", "fit": 1}, "method": "One abrupt interface between two stoichiometric slabs in vacuum, at 0 K, with the film strained to the substrate. Indices are on the axes of each space group's standard setting. Each crystal was relaxed beforehand in r²SCAN+rVV10 in VASP. The learned potential PET-MAD ranked its faces and endings, and with D3 chose the arrangement, and but for magnetic metals and some other magnets set the film's thinning and inner displacements and each slab's far face, which DFT holds as they are. r²SCAN+rVV10 in our DFT code (PAW, 480 eV, dipole correction) relaxed up to 6 Å on each side of the interface, and the same atoms of each slab alone, for up to three pairs of endings. The values are those of the pair with the highest work of separation less the cost of its two cuts, which is the potential's less what the bare slabs gain in DFT. Band edges are those of the unstrained bulk crystals in HSE06, plus any spin–orbit shift from r²SCAN in VASP, lined up by the atoms' potentials in each slab's middle, and followed to the interface along any field there.", "check_against_measurements": {"summary": "The valence offsets were compared with published measurements on 103 pairs, whatever face was measured, and the conduction offsets on 40, many of them derived from measured gaps. They were 0.91 and 0.93 eV off (root mean square). Half of the valence offsets were within 0.38 eV, but 19 missed by over 1 eV, and the worst by 3.9 eV. Sorted afterwards, those with a face that is said to be made neutral by a partly filled plane, or with a warning of a field, did no better than predicting no change, and those with a gap of over 6 eV were about 1.2 eV off. The work and the dipole are unchecked. About a fifth of the library was added after this comparison: most of its magnets, ordered alloys and semimetals, every crystal of over 24 atoms, and those with Pr, Nd or a noble gas.", "properties": {"valence offset": {"bar": "missed, with a mean error in a change of 0.92 eV, against a bar of 0.35 and 1.76 for predicting no change", "least_change_taken_as_resolved": "0.95 eV"}, "conduction offset": {"bar": "missed, with a mean error in a change of 0.70 eV, against a bar of 0.35 and 1.42 for predicting no change", "least_change_taken_as_resolved": "0.95 eV"}}}, "known_limit": "Our DFT code often warns that a k-mesh, which is shifted off Γ, lacks the crystal's symmetry. For 107 bulk crystals with that warning, the HSE06 gaps were within 0.1 eV of VASP's. Its effect on the slabs is untested.", "warnings": ["Under this face, AlGaN₂'s ordered cell has planes with unlike shares of Ga and Al, where a random alloy's are alike. So its bare levels and the values belong to this ordering and ending, and needn't be the alloy's.", "AlGaN₂ is a small ordered cell, which stands for a crystal whose mixed atoms are usually disordered. Its gap and band edges may differ from a random one's by a few tenths of an eV.", "Nothing tests how far the two crystals would react in time, or whether this interface could be grown. Other faces, endings or oxygen contents can give very different values."], "substrate": {"formula": "Ag2SeO4", "space_group": "Fddd", "lattice_lengths_A": [5.957, 10.39, 12.924], "face": "(001)", "cells_in_the_ending": 1, "outer_planes_before_relaxing": "O₂, Ag₂Se at 1.0 Å, O₂ at 1.9 Å", "on_the_relaxed_bare_face": "each element's outermost atom lies at a depth of 0.0 Å for O, 0.9 Å for Se and 1.0 Å for Ag", "hse06_gap_eV": 2.03, "r2scan_rvv10_gap_without_spin_orbit_coupling_eV": 0.72, "spin_orbit_coupling_included": true, "bare_ionisation_energy_eV": 7.25, "bare_electron_affinity_eV": 5.22}, "film": {"formula": "AlGaN2", "space_group": "Pmc2_1", "lattice_lengths_A": [3.141, 5.435, 5.088], "face": "(010)", "cells_in_the_ending": 1, "outer_planes_before_relaxing": "GaN, AlN at 0.9 Å, AlN at 2.7 Å", "on_the_relaxed_bare_face": "each element's outermost atom lies at a depth of 0.0 Å for N, 0.2 Å for Ga and 0.8 Å for Al", "note": "The lattice lengths are the unstrained crystal's, and the bare levels the strained film's.", "hse06_gap_eV": 4.39, "r2scan_rvv10_gap_without_spin_orbit_coupling_eV": 3.55, "spin_orbit_coupling_included": true, "bare_ionisation_energy_eV": 6.89, "bare_electron_affinity_eV": 2.5}, "fit": "2 cells of AlGaN₂(010) on 1 of Ag₂SeO₄(001), with [101] along [100], in 30.9 Å² and 113 atoms; the film is strained by +1.6% and −4.7% in the plane and +1.2% along its normal", "values": {"valence_offset_eV": -0.27, "conduction_offset_eV": 2.09, "work_of_separation_J_per_m2": 1.8, "shortest_distance_across_A": 1.97, "interface_dipole_eV": -0.63, "alignment": "straddling (type I), with the lower conduction edge in Ag₂SeO₄ and the higher valence edge in Ag₂SeO₄"}, "standard_errors": {}, "definitions": {"valence_offset_eV": "The film's valence edge less the substrate's.", "conduction_offset_eV": "The film's conduction edge less the substrate's.", "work_of_separation_J_per_m2": "The energy to part the interface into two relaxed slabs, with the film still strained.", "shortest_distance_across_A": "The shortest distance between an atom of the substrate and one of the film.", "interface_dipole_eV": "How far joining raises the film's levels against the substrate's, from where a common vacuum level puts them."}, "search": ["the learned potential PET-MAD, with D3's dispersion, relaxed 32 placings, and has a work of separation of 1.75 J/m² for this one", "Ag₂SeO₄ ends, before relaxing and in one cell of its face, in O₂, Ag₂Se at 1.0 Å, O₂ at 1.9 Å", "AlGaN₂ ends, before relaxing and in one cell of its face, in GaN, AlN at 0.9 Å, AlN at 2.7 Å", "AlGaN₂'s indices are on its ordered cell's axes, and its (010) is the (10-10) face of its parent wurtzite"], "other_endings": [], "bonding": "shortest distance across 1.97 Å (Ga–O, the film's atom first); contacts within 1.17 times their covalent radii and 0.7 Å of both atoms' shortest: Ga–O 6.5 per nm² at 1.97–2.01 Å, N–Ag 6.5 per nm² at 2.33–2.34 Å, Al–Ag 3.2 per nm² at 2.94 Å", "structure": {"cell_A": [[5.957, 0.0, 0.0], [-2.979, 5.195, 0.0], [0.0, 0.0, 57.6]], "symbols": "O O Ag Ag Se O O O O Ag Ag Se O O O O Ag Ag Se O O O O Ag Ag Se O O O O Ag Ag Se O O O O Ag Ag Se O O O O Ag Ag Se O O Ga N Al N N Al N Ga Ga N Al N N Al N Ga Ga N Al N N Al N Ga Ga N Al N N Al N Ga Ga N Al N N Al N Ga Ga N Al N N Al N Ga Ga N Al N N Al N Ga Ga N Al N N Al N Ga", "substrate_atoms": 49, "positions_from_the_learned_potential_A": [[2.04, 4.18, 7.26], [0.94, 1.03, 7.26], [0.07, 3.35, 8.25], [2.9, 1.87, 8.25], [-0.0, 0.01, 8.16], [4.98, 0.99, 9.1], [-2.0, 4.22, 9.1], [2.43, 1.61, 10.58], [0.54, 3.59, 10.59], [-1.54, 4.46, 11.44], [4.52, 0.74, 11.45], [1.49, 2.6, 11.52], [2.43, 3.59, 12.47], [0.55, 1.6, 12.47], [-0.94, 4.2, 13.78], [3.91, 0.99, 13.78], [2.98, 3.3, 14.74], [0.0, 1.89, 14.74], [2.98, 0.0, 14.74], [2.04, 0.99, 15.7], [0.94, 4.2, 15.7], [-0.55, 1.6, 17.02], [3.53, 3.59, 17.02], [1.49, 4.49, 17.97], [1.49, 0.7, 17.97], [-1.49, 2.6, 17.97], [-0.55, 3.59, 18.93], [3.53, 1.6, 18.93], [2.04, 4.2, 20.25], [0.94, 0.99, 20.25], [-0.0, 3.3, 21.2], [2.98, 1.89, 21.2], [0.0, 0.0, 21.2], [5.02, 0.99, 22.16], [-2.04, 4.2, 22.16], [2.43, 1.6, 23.48], [0.55, 3.59, 23.48], [-1.59, 4.48, 24.34], [4.52, 0.73, 24.37], [1.48, 2.59, 24.46], [2.43, 3.52, 25.44], [0.53, 1.63, 25.42], [-1.06, 4.3, 26.57], [4.11, 0.75, 26.66], [3.23, 3.88, 28.11], [-0.41, 1.74, 28.23], [0.02, 5.11, 27.5], [2.17, 1.0, 28.49], [0.74, 3.9, 28.44], [-0.82, 2.61, 50.1], [0.72, 3.51, 50.34], [0.5, 5.1, 49.52], [5.11, 0.86, 49.39], [-0.09, 4.77, 47.69], [-1.72, 3.82, 47.59], [2.93, 4.8, 46.71], [1.23, 3.8, 46.71], [-0.99, 2.51, 44.88], [0.71, 3.5, 44.86], [0.5, 5.11, 43.94], [5.12, 0.87, 43.89], [-0.09, 4.77, 42.19], [-1.73, 3.81, 42.14], [2.94, 4.8, 41.22], [1.25, 3.81, 41.2], [-0.99, 2.51, 39.38], [0.71, 3.5, 39.36], [0.5, 5.11, 38.44], [5.12, 0.87, 38.38], [-0.09, 4.77, 36.69], [-1.73, 3.81, 36.63], [2.94, 4.8, 35.71], [1.25, 3.81, 35.7], [-0.99, 2.51, 33.87], [0.7, 3.5, 33.87], [0.5, 5.13, 32.98], [5.13, 0.87, 32.89], [-0.12, 4.79, 31.22], [-1.73, 3.8, 31.1], [2.94, 4.77, 30.23], [1.3, 3.9, 30.38], [0.67, 0.01, 50.1], [2.21, 0.91, 50.34], [1.99, 2.51, 49.52], [3.62, 3.46, 49.39], [1.4, 2.17, 47.69], [-0.23, 1.22, 47.59], [4.42, 2.2, 46.71], [2.72, 1.21, 46.71], [-2.48, 5.11, 44.88], [2.2, 0.9, 44.86], [1.99, 2.51, 43.94], [3.63, 3.47, 43.89], [1.4, 2.17, 42.19], [-0.24, 1.21, 42.14], [4.43, 2.2, 41.22], [2.74, 1.21, 41.2], [-2.48, 5.11, 39.38], [2.2, 0.9, 39.36], [1.99, 2.51, 38.44], [3.63, 3.47, 38.38], [1.4, 2.17, 36.69], [-0.24, 1.21, 36.63], [4.43, 2.2, 35.71], [2.74, 1.21, 35.7], [-2.48, 5.1, 33.87], [2.19, 0.91, 33.87], [1.99, 2.52, 32.96], [3.63, 3.46, 32.88], [1.38, 2.18, 31.18], [-0.24, 1.2, 31.1], [4.45, 2.19, 30.22], [2.81, 1.28, 30.34]], "relaxed_positions_A": [[2.04, 4.18, 7.26], [0.94, 1.03, 7.26], [0.07, 3.35, 8.25], [2.9, 1.87, 8.25], [-0.0, 0.01, 8.16], [4.98, 0.99, 9.1], [-2.0, 4.22, 9.1], [2.43, 1.61, 10.58], [0.54, 3.59, 10.59], [-1.54, 4.46, 11.44], [4.52, 0.74, 11.45], [1.49, 2.6, 11.52], [2.43, 3.59, 12.47], [0.55, 1.6, 12.47], [-0.94, 4.2, 13.78], [3.91, 0.99, 13.78], [2.98, 3.3, 14.74], [0.0, 1.89, 14.74], [2.98, 0.0, 14.74], [2.04, 0.99, 15.7], [0.94, 4.2, 15.7], [-0.55, 1.6, 17.02], [3.53, 3.59, 17.02], [1.49, 4.49, 17.97], [1.49, 0.7, 17.97], [-1.49, 2.6, 17.97], [-0.55, 3.59, 18.93], [3.53, 1.6, 18.93], [2.04, 4.2, 20.25], [0.94, 0.99, 20.25], [0.0, 3.3, 21.2], [2.98, 1.89, 21.2], [0.0, 0.0, 21.2], [5.02, 0.99, 22.16], [-2.04, 4.2, 22.16], [2.43, 1.6, 23.48], [0.55, 3.59, 23.48], [-1.6, 4.49, 24.34], [4.53, 0.72, 24.36], [1.48, 2.59, 24.45], [2.42, 3.53, 25.43], [0.54, 1.64, 25.41], [-1.05, 4.31, 26.56], [4.1, 0.77, 26.64], [3.25, 3.88, 28.11], [-0.41, 1.73, 28.21], [0.01, 5.12, 27.48], [2.17, 1.0, 28.49], [0.75, 3.92, 28.43], [-0.82, 2.61, 50.11], [0.72, 3.51, 50.35], [0.5, 5.11, 49.53], [5.11, 0.87, 49.4], [-0.09, 4.77, 47.7], [-1.72, 3.82, 47.6], [2.94, 4.8, 46.72], [1.24, 3.8, 46.72], [-0.98, 2.51, 44.88], [0.71, 3.5, 44.87], [0.51, 5.11, 43.95], [5.12, 0.87, 43.89], [-0.09, 4.77, 42.2], [-1.73, 3.81, 42.14], [2.95, 4.8, 41.22], [1.25, 3.81, 41.21], [-0.98, 2.51, 39.38], [0.71, 3.5, 39.37], [0.51, 5.11, 38.45], [5.12, 0.87, 38.39], [-0.09, 4.77, 36.69], [-1.73, 3.81, 36.64], [2.95, 4.8, 35.72], [1.25, 3.81, 35.7], [-0.99, 2.51, 33.87], [0.7, 3.5, 33.87], [0.5, 5.12, 32.98], [5.12, 0.86, 32.89], [-0.13, 4.79, 31.22], [-1.73, 3.8, 31.1], [2.93, 4.77, 30.23], [1.29, 3.9, 30.37], [0.67, 0.01, 50.11], [2.21, 0.91, 50.35], [1.99, 2.51, 49.53], [3.62, 3.46, 49.4], [1.4, 2.17, 47.7], [-0.23, 1.22, 47.6], [4.43, 2.2, 46.72], [2.73, 1.21, 46.72], [-2.47, 5.11, 44.88], [2.2, 0.9, 44.87], [2.0, 2.51, 43.95], [3.63, 3.47, 43.89], [1.4, 2.17, 42.2], [-0.24, 1.22, 42.14], [4.44, 2.2, 41.22], [2.74, 1.22, 41.21], [-2.47, 5.11, 39.38], [2.2, 0.9, 39.37], [2.0, 2.51, 38.45], [3.63, 3.47, 38.39], [1.4, 2.17, 36.69], [-0.24, 1.22, 36.64], [4.44, 2.2, 35.72], [2.74, 1.22, 35.7], [-2.48, 5.1, 33.87], [2.19, 0.91, 33.87], [1.99, 2.52, 32.96], [3.63, 3.46, 32.89], [1.37, 2.18, 31.18], [-0.24, 1.19, 31.1], [4.44, 2.19, 30.22], [2.8, 1.28, 30.33]], "largest_force_eV_per_A": 0.031}, "run_times": ["structure search with the learned potential PET-MAD and D3 (113 atoms): 217 s on 16 vCPUs (AMD EPYC).", "r²SCAN+rVV10 potentials and edges of a bulk crystal in our DFT code, 2 runs (8 to 14 atoms): 5 to 7 s each on 16 vCPUs (AMD EPYC).", "HSE06 band edges of a bulk crystal in our DFT code, 2 runs (8 to 14 atoms): 7 to 20 s each on 16 vCPUs (AMD EPYC).", "r²SCAN+rVV10 relaxation of a slab in our DFT code, 3 runs (49 to 113 atoms): 96 to 384 s each on 16 vCPUs (Intel Xeon).", "r²SCAN+rVV10 single point of a slab in our DFT code, 3 runs (49 to 113 atoms): 26 to 218 s each on 16 vCPUs (Intel Xeon)."]}